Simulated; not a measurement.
{"property": "local vibrational modes of a defect", "host": "zinc-blende GaP", "formula": "GaP", "defect": "N on a site of P paired with a vacancy of P", "symbol": "N_P–v_P", "charge": "+1", "space_group_of_the_host": "F-43m", "series": ["Local modes of N on a site of P paired with another defect, in zinc-blende GaP", "Local modes of N_P–v_P in zinc-blende GaP, by charge", "Local modes of N_P–v_P(+1) across hosts"], "method": "Every value is calculated by DFT, and not measured, in the plane-wave PAW program VASP 6.6.1, and is in the meta-GGA r²SCAN unless it's under another method's name. The cell has 64 sites, on the lattice of r²SCAN in our DFT code, with a shifted 2×2×2 k-mesh, a cutoff of 500 eV and the PAW files Ga_d_GW, N_GW_new and P_GW. Its charge has a uniform background, and its forces no correction for that. Each run began with a rough one in PBEsol, from neutral atoms, whose mismatch in charge can set off a BRMIX warning there. The form and spin that it starts from were the lowest at this charge in HSE06, in a search of many sites, shapes and spins in our DFT code, on an earlier build, in which this charge is stable for some Fermi levels. That leaves out states whose carrier spreads into the host's bands. Such a search misses a lower form in about 4% of cases. r²SCAN relaxed that start, and moved the light atom (N#1) by ±0.02 Å along three axes. The other force constants began as the perfect supercell's in r²SCAN, with guessed springs for new bonds. Those that a local mode needs were then calculated, by further moves along it, until at least 95% of it lay along calculated moves. That analysis is by our own code. To compare methods, r²SCAN, the screened hybrid HSE06 and the GGAs PBEsol and RPBE were each set to relax the defect in a cell of 64 sites with one k-point, and to move it there along the highest of those modes, up to three (only the highest of a degenerate set), allowing for a small change in their shape. All keep that one lattice. Each method's own would change its values. There is no dispersion term, spin–orbit coupling, temperature or zero-point expansion of the lattice.", "lab_check": "For modes of heavier atoms, r²SCAN passed a check against 45 measured lines in semiconductors, with none in an oxide. It found no mode for one. Its harmonic values of the rest were 2.0% off on average and 9% at worst, and its changes between defects in one host were 8% off, with the right sign in 269 of the 270 that were over 3%. HSE06 was about 2% off, and PBEsol and RPBE 3 to 4% too low. Over both H and heavier atoms, 45 isotope shifts were 4.6% off. Most of the measured lines were read in abstracts, reviews and tables, and no mode in a gap of the host's bands was among them.", "known_error": "No larger cell was tried in this host. In silicon, a cell of this size with this k-mesh mostly gave wavenumbers up to 3% lower than one of 216 sites, and another structure for H beside Pt or Ag. Harder PAW files at 950 eV changed 115 defects' modes by 0.5% on average and 7% at most. Moving every atom changed three defects' by at most 0.2%. A mode near a band's edge can count as local in one cell and not in another, and one can be missed if it's weakly localised, above all in a gap, or if it lies mostly on a displaced neighbour. Under 1,000 cm⁻¹ HSE06's values, which come from its forces, are now and then rough. ", "definitions": "A local mode here lies outside the perfect crystal's phonon bands (over 1% above their top, or in a gap and 2.5% clear of them), and has at least 30% of its kinetic energy on the light atoms and their neighbours. The defect's other atoms may have modes of their own, which are given apart, and only where they were calculated and lie over 2% above the bands. The point group is that of the atoms within about 3 Å of the defect, to 0.05 Å. Modes that it makes degenerate are given as one, at their mean, since the cell's shape and its k-points can split them, and can lower the point group too. Wavenumbers are harmonic unless they're called anharmonic, and are for each element's commonest isotope. Whether a mode shows in infrared absorption or Raman scattering isn't calculated. A light atom's force constants and own wavenumbers are with every other atom held, along its three principal axes, and aren't lines of a spectrum. Its quartiles are those of the wavenumbers among which its kinetic energy along that axis is shared once all atoms move. Inside the host's bands these are rough, since they rest mostly on the perfect crystal's force constants, and are no sharp lines. A small v is a vacancy.", "structure_in_r²SCAN": {"shape": "One N lies on a 4-fold site of P, with 4 Ga at 1.97 to 2.10 Å. A 4-fold site of P is empty, 3.92 Å from the N.", "point_group": "C1", "atoms_Å": {"N#1": "0.000 0.000 0.000", "Ga#2": "-0.997 -1.377 -0.986", "Ga#3": "1.186 1.189 -1.233", "Ga#4": "-1.259 1.216 1.141", "Ga#5": "1.211 -1.199 1.235"}, "largest_force_left_eV/Å": 0.008}, "electrons_in_r²SCAN": {"net_spin_μB": 0, "least_gap_within_one_spin_at_the_k_point_eV": 1.39, "energies_of_other_net_spins_above_it_unrelaxed_with_64_sites_and_one_k_point_eV": {"2 μB": 1.75}}, "top_of_the_host's_phonon_bands_in_r²SCAN": "398 cm⁻¹, from the force constants of a perfect cell of 216 sites. Those lack the long-range field of the longest longitudinal optical waves, which may lie higher, or in a gap. Without that field a gap among the optical bands can also close, and a mode in it then isn't listed.", "local_modes": [{"r²SCAN_wavenumber_cm⁻¹": 548, "degeneracy": 1, "lies": "38% above the host's phonon bands", "motion": "It mainly stretches Ga#2–N#1.", "shares_of_its_kinetic_energy": {"N#1": 0.91, "Ga#2": 0.07}, "moves_for_a_longest_of_1": {"N#1": "0.43 0.81 0.40", "Ga#2": "-0.06 -0.09 -0.05"}, "changes_of_bonds_with_those_moves": {"N#1–Ga#2": 1.11, "N#1–Ga#3": -0.49, "N#1–Ga#4": -0.44}, "direction_of_N#1's_move": "19° from a ⟨111⟩ direction", "isotopes_in_r²SCAN": [{"change": "¹⁵N in place of ¹⁴N at N#1", "wavenumber_cm⁻¹": 531, "shift_cm⁻¹": -16.8}], "by_method_with_64_sites_and_one_k_point_cm⁻¹": {"r²SCAN": 561, "HSE06": 568, "PBEsol": 543, "RPBE": 541}, "methods'_range_as_%_of_their_mean": 4.8}, {"r²SCAN_wavenumber_cm⁻¹": 466, "degeneracy": 1, "lies": "17% above the host's phonon bands", "shares_of_its_kinetic_energy": {"N#1": 0.9}, "moves_for_a_longest_of_1": {"N#1": "0.71 -0.03 -0.70", "Ga#3": "-0.04 -0.01 0.04", "Ga#4": "-0.04 0.01 0.03"}, "changes_of_bonds_with_those_moves": {"N#1–Ga#3": -0.85, "N#1–Ga#4": 0.88}, "direction_of_N#1's_move": "2° from a ⟨110⟩ direction", "isotopes_in_r²SCAN": [{"change": "¹⁵N in place of ¹⁴N at N#1", "wavenumber_cm⁻¹": 452, "shift_cm⁻¹": -14.0}], "by_method_with_64_sites_and_one_k_point_cm⁻¹": {"r²SCAN": 463, "HSE06": 476, "PBEsol": 452, "RPBE": 457}, "methods'_range_as_%_of_their_mean": 5.2}, {"r²SCAN_wavenumber_cm⁻¹": 433, "degeneracy": 1, "lies": "9% above the host's phonon bands", "shares_of_its_kinetic_energy": {"N#1": 0.87}, "moves_for_a_longest_of_1": {"N#1": "-0.56 0.59 -0.58", "Ga#4": "0.03 -0.03 0.02", "Ga#5": "0.03 -0.03 0.03"}, "changes_of_bonds_with_those_moves": {"N#1–Ga#2": -0.19, "N#1–Ga#3": -0.4, "N#1–Ga#4": -0.39, "N#1–Ga#5": 1.05}, "direction_of_N#1's_move": "2° from a ⟨111⟩ direction", "isotopes_in_r²SCAN": [{"change": "¹⁵N in place of ¹⁴N at N#1", "wavenumber_cm⁻¹": 421, "shift_cm⁻¹": -12.5}], "by_method_with_64_sites_and_one_k_point_cm⁻¹": {"r²SCAN": 431, "HSE06": 438, "PBEsol": 416, "RPBE": 419}, "methods'_range_as_%_of_their_mean": 5.2}], "light_atoms_in_r²SCAN": [{"atom": "N#1", "neighbours_Å": {"Ga#2": 1.965, "Ga#3": 2.083, "Ga#4": 2.09, "Ga#5": 2.104}, "principal_axes": [{"axis": "-0.42 -0.82 -0.39", "force_constant_eV/Å²": 14.3, "own_wavenumber_cm⁻¹": 527, "quartiles_cm⁻¹": [550, 550, 550]}, {"axis": "-0.71 0.03 0.70", "force_constant_eV/Å²": 10.4, "own_wavenumber_cm⁻¹": 450, "quartiles_cm⁻¹": [470, 470, 470]}, {"axis": "0.56 -0.57 0.59", "force_constant_eV/Å²": 9.01, "own_wavenumber_cm⁻¹": 418, "quartiles_cm⁻¹": [430, 430, 430]}]}], "bonds_by_method_with_64_sites_and_one_k_point_Å": {"N#1–Ga#2": {"r²SCAN": 1.957, "HSE06": 1.95, "PBEsol": 1.956, "RPBE": 1.966}}, "host_crystal": {"primitive_cell_Å": ["2.7260 -2.7260 0.0000", "-2.7260 0.0000 -2.7260", "2.7260 2.7260 0.0000"], "supercell_matrices": {"64 sites": [[-2, -4, -2], [-2, 0, 2], [-2, 0, -2]]}}, "run_times": ["r²SCAN relaxation, force constants and local modes, in VASP, in the small cell, on a 2×2×2 k-mesh (63 atoms): 2,364 s on 32 vCPUs (AMD EPYC).", "r²SCAN relaxation and displacements, in VASP, in the small cell (63 atoms): 1,131 s on 16 vCPUs (AMD EPYC).", "HSE06 relaxation and displacements, in VASP, in the small cell (63 atoms): 2,239 s on 32 vCPUs (AMD EPYC).", "PBEsol relaxation and displacements, in VASP, in the small cell (63 atoms): 502 s on 16 vCPUs (AMD EPYC).", "RPBE relaxation and displacements, in VASP, in the small cell (63 atoms): 386 s on 16 vCPUs (AMD EPYC).", "r²SCAN single point at another spin, in VASP, in the small cell (63 atoms): 285 s on 16 vCPUs (Intel Xeon)."]}